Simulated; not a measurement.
{"subject": "Segregation of H to the Σ19 (331)[1-10] symmetric tilt boundary of Cu (fcc)", "series": ["Guests at the Σ19 (331)[1-10] symmetric tilt boundary of Cu (fcc), in which the guest changes", "H at the grain boundaries of Cu (fcc), in which the boundary changes", "H at the Σ19 (331)[1-10] symmetric tilt boundary of fcc metals, in which the host changes"], "method": "Plane-wave PAW r²SCAN, at a cutoff of 510 eV, with no spin–orbit coupling, zero-point energy or entropy. The periodic cell has 224 sites and one guest for every 1.11 nm² of the boundary, 10.1 Å from its images. Its size is fixed, and its second boundary, whose atoms are held, is 11.7 Å away. The learned potential PET-MAD proposed forms at the boundary from 66 starts. r²SCAN relaxed 7 of those forms, mostly the likeliest to be lowest. The perfect crystal, in a cell of 108 sites, was searched likewise. The starts had the guest both on sites and in holes, and an atom that it replaces goes to the perfect crystal. A guest beside a vacancy wasn't tried, and a large one may lie lower there. Relaxations ran to 0.015 eV/Å, looser than the program's default, on 4 k-points with a Gaussian smearing of 0.25 eV. Each energy is a single point on 24 k-points, at a smearing of 0.15 eV, with a search for lower electronic states, extrapolated to no smearing. In those the program solves a few k-points and interpolates to the rest, which isn't its default, and the search's trials take a coarser mesh. The other cells' meshes are about as dense. The other methods are such single points on r²SCAN's lowest structures, scaled to their own volume of Cu: PBEsol (480 eV, lengths × 0.9964) and RPBE (480 eV, lengths × 1.0269). Neighbours are an element's atoms up to 1.25 times as far as its nearest. A segregation energy is a form's energy less that of the guest's lowest form in the perfect crystal, so a negative one means that the boundary binds it. Whether the guest would dissolve or precipitate isn't tested.", "known_errors": "In our tests on 14 cases in metals, twice the area moved the lowest segregation energy by 0.04 eV on average (6% of the mean size, and at most 0.20 eV), and the change in the work of separation by 0.05 eV on average (5% of the mean size, and at most 0.39 eV). Harder searches on other potentials found a form over 0.05 eV lower, in the bulk or at the boundary, in none of 40 random cases, and on the faces in 1 of 40.", "lab_check": "This sort missed its lab check, of segregation energies in metals. Differences between guests' enthalpies in one metal were off by 0.43 eV, or 139% of their measured size. The median of three of our higher-energy boundaries stood for a polycrystal. Ours is the lowest site's energy at 0 K, while a measurement is made hot, and averages over many sites.", "clean_boundary": {"method": "r²SCAN", "crystal": "fcc", "sigma": 19, "disorientation_deg": 26.53, "energy_J_m2": 0.893, "excess_volume_A": 0.22, "work_of_separation_J_m2": 2.73, "roomiest_hole_radius_A": 2.01, "roomiest_hole_radius_in_the_bulk_A": 1.79, "repeat_in_coincidence_cells": 2, "found_by": "A search of 4,883 trials on interatomic potentials, ranked by the learned PET-MAD, varied the grains' slide, the boundary's number of atoms and its repeat, at the crystal's composition. r²SCAN relaxed the lowest candidates, and this is the lowest of those that ended soundly, or the simplest that ties with it. Another form lies within 3% of its energy."}, "in_the_perfect_crystal": [{"form": "interstitial", "r²SCAN": {"nearest_site_of_the_clean_cell_A": 1.79, "guest_to_neighbours_A": {"Cu": [1.83, 1.83, 1.83, 1.83, 1.83, 1.83]}, "guest_Voronoi_volume_A3": 6.1, "largest_move_of_the_host_A": 0.04, "guest_Bader_charge_e": -0.28}}, {"form": "interstitial", "r²SCAN": {"nearest_site_of_the_clean_cell_A": 1.55, "guest_to_neighbours_A": {"Cu": [1.64, 1.64, 1.64, 1.64]}, "guest_Voronoi_volume_A3": 7.0, "largest_move_of_the_host_A": 0.09, "guest_Bader_charge_e": -0.3, "above_the_lowest_eV": 0.21}}], "at_the_boundary": [{"form": "interstitial, 1.0 Å from the plane", "such_places_per_nm2": 7.18, "r²SCAN": {"nearest_site_of_the_clean_cell_A": 1.74, "guest_to_neighbours_A": {"Cu": [1.78, 1.78, 1.79, 1.79, 1.87]}, "guest_Voronoi_volume_A3": 7.5, "largest_move_of_the_host_A": 0.07, "guest_Bader_charge_e": -0.29, "segregation_energy_eV": -0.26}}, {"form": "interstitial, 0.5 Å from the plane", "such_places_per_nm2": 7.18, "r²SCAN": {"nearest_site_of_the_clean_cell_A": 1.63, "guest_to_neighbours_A": {"Cu": [1.71, 1.78, 1.78, 1.78]}, "guest_Voronoi_volume_A3": 8.3, "largest_move_of_the_host_A": 0.08, "guest_Bader_charge_e": -0.26, "segregation_energy_eV": -0.21}}, {"form": "interstitial, 0.5 Å from the plane", "such_places_per_nm2": 7.18, "r²SCAN": {"nearest_site_of_the_clean_cell_A": 1.56, "guest_to_neighbours_A": {"Cu": [1.69, 1.7, 1.75, 1.75]}, "guest_Voronoi_volume_A3": 8.3, "largest_move_of_the_host_A": 0.13, "guest_Bader_charge_e": -0.26, "segregation_energy_eV": -0.13}}, {"form": "interstitial, 3.6 Å from the plane", "such_places_per_nm2": 7.18, "r²SCAN": {"nearest_site_of_the_clean_cell_A": 1.76, "guest_to_neighbours_A": {"Cu": [1.81, 1.82, 1.86, 1.87, 1.9, 1.9]}, "guest_Voronoi_volume_A3": 6.5, "largest_move_of_the_host_A": 0.07, "guest_Bader_charge_e": -0.28, "segregation_energy_eV": -0.09}}, {"form": "interstitial, 0.7 Å from the plane", "such_places_per_nm2": 7.18, "r²SCAN": {"nearest_site_of_the_clean_cell_A": 1.67, "guest_to_neighbours_A": {"Cu": [1.72, 1.72, 1.8]}, "guest_Voronoi_volume_A3": 8.2, "largest_move_of_the_host_A": 0.07, "guest_Bader_charge_e": -0.23, "segregation_energy_eV": -0.08}}, {"form": "in place of Cu, 0.8 Å from the plane", "such_places_per_nm2": 7.18, "r²SCAN": {"site_without_the_guest": {"neighbours": "11 Cu at a mean 2.47 Å", "Voronoi_volume_A3": 11.2}, "guest_off_that_site_A": 1.21, "guest_to_neighbours_A": {"Cu": [1.68, 1.68, 1.7]}, "guest_Voronoi_volume_A3": 10.0, "largest_move_of_the_host_A": 0.13, "guest_Bader_charge_e": -0.26, "segregation_energy_eV": 0.54}}], "lowest_form": {"segregation_energy_eV": {"r²SCAN": -0.26, "PBEsol": -0.23, "RPBE": -0.2}, "agreement": "The methods agree on the sign. In r²SCAN, PBEsol and RPBE the boundary binds the guest. They span 0.06 eV, or 23% of the largest."}, "cohesion": {"method": "The cell is parted at the weakest cut that was found for the clean boundary (others may be as weak) by 13 Å of vacuum, with a dipole correction, and relaxed. The change in the work of separation is the guest's energy on the faces less that in its lowest form at the boundary (Rice and Wang's measure), so a positive one strengthens it and a negative one embrittles it. This is ideal brittle parting, with no plasticity, and it matters only as far as the guest gathers there. r²SCAN relaxed 3 of the potential's forms on the faces.", "lab_check": "This sort passed its lab check, of the sign of a guest's effect on cohesion in metals. Most of those measurements are loose, and the size of the change is unchecked.", "with_the_guest_in_its_lowest_form_on_or_just_under_either_face": {"form": "added, 0.8 Å beyond the outermost plane of a face", "r²SCAN": {"guest_to_neighbours_A": {"Cu": [1.71, 1.71, 1.78]}, "largest_move_of_the_host_A": 0.11, "guest_Bader_charge_e": -0.32, "change_in_work_function_eV": 0.03, "segregation_energy_eV": -0.84}, "change_in_work_of_separation_eV_per_guest": {"r²SCAN": -0.58, "PBEsol": -0.51, "RPBE": -0.5}, "at_this_coverage": {"r²SCAN": {"J_m2": -0.08, "percent_of_the_clean_work": -3.1}}, "agreement": "The methods agree on the sign. In r²SCAN, PBEsol and RPBE it lowers the work of separation of the boundary. They span 0.08 eV, or 14% of the largest."}, "with_the_guest_left_where_that_cut_finds_it": "the same form"}, "structure": {"about": "The lowest form at the boundary, relaxed in r²SCAN, in Å, from the guest outwards. The boundary is normal to z.", "cell": [[10.113, 0.0, 0.0], [5.057, 11.021, 0.0], [0.0, 0.0, 23.415]], "atoms": "H 0.00 0.00 0.00; Cu 1.29 0.94 -0.78; Cu -1.30 0.94 -0.78; Cu -1.29 -0.67 1.05; Cu 1.29 -0.67 1.04; Cu 0.00 -1.25 -1.39; Cu 0.00 0.68 2.77; Cu 0.00 2.98 -0.13; Cu 2.54 -1.23 -1.36; Cu -2.55 -1.23 -1.36; Cu 1.26 -2.97 0.05; Cu -1.27 -2.97 0.05; Cu 0.00 -2.57 2.08; Cu 0.00 2.26 -2.52; Cu 1.27 0.18 -3.17; Cu -1.27 0.18 -3.17; Cu -1.26 2.59 1.90; Cu 1.27 2.59 1.90; Cu -2.53 0.68 2.74; Cu 2.53 0.68 2.74; Cu 2.53 2.97 -0.13; Cu -2.53 2.97 -0.13; Cu 3.79 0.93 -0.76; Cu -3.79 -0.66 1.01; Cu 3.80 -0.66 1.01; Cu -3.80 0.93 -0.76; Cu -1.26 -1.22 3.68; Cu 1.26 -1.22 3.68; Cu 2.53 -2.56 2.07; Cu -2.53 -2.56 2.07; Cu 2.53 2.26 -2.52; Cu -2.53 2.26 -2.52; Cu 1.26 -3.28 -2.37; Cu -1.27 -3.28 -2.37; Cu 0.00 -1.84 -3.95; Cu 1.26 4.28 -1.76; Cu -1.27 4.28 -1.76; Cu -3.80 -2.95 0.04; Cu 0.00 -4.85 -0.81; Cu 3.79 0.18 -3.15; Cu -3.80 0.18 -3.15; Cu -3.79 2.58 1.90; Cu 3.80 2.58 1.90; Cu -1.26 2.24 4.32; Cu 1.27 2.24 4.32; Cu 2.53 -1.84 -3.96; Cu -2.53 -1.84 -3.96; Cu 1.26 4.86 0.93; Cu -1.27 4.86 0.93; Cu 0.00 1.67 -4.89; Cu 0.00 0.24 5.26; Cu -5.06 -1.22 -1.34; Cu 0.00 4.31 3.29; Cu -3.79 -1.22 3.68; Cu 3.79 -1.21 3.68; Cu 1.27 -4.58 2.72; Cu -1.27 -4.58 2.72; Cu 0.00 -3.24 4.46; Cu 2.53 -4.86 -0.81; Cu -2.54 -4.86 -0.81; Cu -3.80 -3.29 -2.38; Cu 1.26 3.73 -4.18; Cu -1.27 3.73 -4.18; Cu 2.53 1.67 -4.89; Cu -2.53 1.67 -4.89; Cu 1.26 -0.39 -5.60; Cu -1.27 -0.39 -5.60; Cu 5.06 0.67 2.73; Cu -2.53 0.24 5.25; Cu 2.53 0.24 5.25; Cu 5.05 2.97 -0.13; Cu -2.53 4.31 3.30; Cu 2.53 4.31 3.30; Cu 3.79 4.29 -1.75; Cu -5.06 -2.55 2.07; Cu -2.53 -3.24 4.46; Cu 2.53 -3.24 4.46; Cu 5.05 2.26 -2.52; Cu -3.79 2.24 4.31; Cu 3.79 2.24 4.31; Cu 3.79 4.86 0.93; Cu 0.00 -5.27 -3.32; Cu 1.26 -3.84 -4.89; Cu -1.27 -3.84 -4.89; Cu -1.26 -1.77 6.11; Cu 1.27 -1.77 6.11; Cu -3.79 -4.57 2.72; Cu -5.06 -1.84 -3.95; Cu 2.52 -5.27 -3.32; Cu -2.53 -5.27 -3.32; Cu 3.79 3.73 -4.18; Cu 3.79 -0.39 -5.59; Cu -3.79 -0.39 -5.59; Cu 0.00 -2.41 -6.46; Cu 0.00 3.68 5.90; Cu -6.33 -2.95 0.04; Cu -5.06 -4.86 -0.80; Cu -1.26 1.67 6.83; Cu 1.26 1.67 6.83; Cu 5.06 1.67 -4.89; Cu -3.80 -3.84 -4.89; Cu 5.06 0.24 5.25; Cu 0.00 1.08 -7.26; Cu 2.53 -2.41 -6.46; Cu -2.53 -2.41 -6.46; Cu -2.53 3.68 5.89; Cu 2.53 3.68 5.90; Cu -3.79 -1.77 6.12; Cu 3.79 -1.77 6.12; Cu 5.06 4.31 3.29; Cu 1.26 3.16 -6.63; Cu -1.27 3.16 -6.63; Cu -5.06 -3.24 4.46; Cu 1.26 -5.33 5.09; Cu -1.26 -5.33 5.10; Cu -6.32 -3.29 -2.38; Cu 2.53 1.08 -7.26; Cu -2.53 1.08 -7.26; Cu 0.00 -0.33 7.76; Cu 0.00 5.18 -5.82; Cu 0.00 -3.83 6.83; Cu 6.32 4.29 -1.75; Cu -3.79 1.67 6.82; Cu 3.79 1.67 6.82; Cu 6.31 4.86 0.92; Cu -5.06 -5.28 -3.32; Cu 2.53 -0.33 7.76; Cu -2.53 -0.33 7.76; Cu 1.26 -0.95 -8.03; Cu -1.27 -0.95 -8.03; Cu 2.53 5.18 -5.82; Cu -2.53 5.18 -5.82; Cu -2.53 -3.84 6.83; Cu 2.53 -3.83 6.83; Cu -6.32 -4.57 2.71; Cu 3.79 3.16 -6.63; Cu -3.79 -5.33 5.09; Cu 6.32 3.73 -4.18; Cu -5.06 -2.41 -6.46; Cu 5.06 3.68 5.89; Cu 1.26 -4.40 -7.40; Cu -1.27 -4.40 -7.40; Cu -6.32 -3.84 -4.89; Cu 5.06 1.08 -7.26; Cu 3.79 -0.95 -8.02; Cu -3.79 -0.95 -8.02; Cu 0.00 3.11 8.39; Cu 1.26 -2.34 8.56; Cu -1.26 -2.34 8.56; Cu 1.26 5.12 7.53; Cu -1.26 5.12 7.53; Cu -5.06 -0.33 7.76; Cu 5.06 5.17 -5.82; Cu -2.53 3.10 8.39; Cu 2.53 3.10 8.39; Cu -5.06 -3.83 6.83; Cu -1.26 2.40 -9.00; Cu 1.26 2.40 -9.00; Cu -3.79 -4.40 -7.40; Cu 0.00 -2.83 -8.98; Cu -1.26 1.11 9.34; Cu 1.26 1.11 9.34; Cu 0.00 4.55 -8.43; Cu 0.00 0.38 -9.64; Cu 3.79 -2.34 8.56; Cu -3.79 -2.34 8.56; Cu 6.32 3.16 -6.62; Cu -6.32 -5.33 5.09; Cu -2.53 -2.83 -8.98; Cu 2.53 -2.83 -8.98; Cu 3.79 5.12 7.53; Cu -2.53 4.55 -8.43; Cu 2.53 4.55 -8.43; Cu -2.53 0.38 -9.64; Cu 2.53 0.38 -9.64; Cu -3.79 2.40 -9.00; Cu 3.79 2.40 -9.00; Cu -3.79 1.11 9.34; Cu 3.79 1.11 9.34; Cu 0.00 -4.43 9.20; Cu 5.06 3.10 8.39; Cu 0.00 -0.96 10.36; Cu 2.53 -4.43 9.19; Cu -2.53 -4.43 9.19; Cu -5.06 -2.83 -8.98; Cu -6.32 -4.40 -7.40; Cu -2.53 -0.96 10.36; Cu 2.53 -0.96 10.36; Cu 5.06 4.55 -8.43; Cu -1.26 -1.51 -10.70; Cu 1.26 -1.51 -10.70; Cu 5.06 0.38 -9.64; Cu -1.26 -4.73 -9.82; Cu 1.26 -4.73 -9.82; Cu 1.26 4.56 9.96; Cu -1.26 4.56 9.96; Cu 6.32 5.12 7.53; Cu 0.00 2.68 10.91; Cu -5.06 -4.43 9.19; Cu -1.26 -3.11 10.94; Cu 1.26 -3.11 10.94; Cu -3.79 -1.51 -10.70; Cu 3.79 -1.51 -10.70; Cu -2.53 2.68 10.91; Cu 2.53 2.68 10.91; Cu -3.79 -4.73 -9.82; Cu -1.26 4.00 -10.78; Cu 1.26 4.00 -10.78; Cu -5.06 -0.96 10.36; Cu 3.79 4.56 9.96; Cu -1.26 0.78 -11.66; Cu 1.26 0.78 -11.66; Cu -3.79 -3.11 10.94; Cu 3.79 4.00 -10.78; Cu -3.79 0.78 -11.66; Cu 3.79 0.78 -11.66; Cu 5.06 2.68 10.91; Cu -6.32 -4.73 -9.82; Cu 6.32 4.56 9.96; Cu 0.00 -5.13 11.57; Cu -2.53 -5.13 11.57; Cu 2.53 -5.13 11.57; Cu -6.32 -3.11 10.94; Cu 6.32 4.00 -10.78; Cu -5.06 -5.13 11.57"}, "run_times": ["relaxations with the learned potential PET-MAD, which propose the guest's sites, 4 runs (108 to 224 atoms): 102 to 401 s each on 16 vCPUs (AMD EPYC, Intel Xeon).", "r²SCAN relaxation, 4 runs (108 to 109 atoms): 88 to 108 s each on 8 vCPUs (AMD EPYC).", "r²SCAN single point, with a search for lower electronic states, in the DFT code, 2 runs (108 to 224 atoms): 36 to 99 s each on one H200.", "r²SCAN single point, with a search for lower electronic states, in the DFT code, 2 runs (109 atoms): 390 to 593 s each on 16 vCPUs (AMD EPYC, Intel Xeon).", "PBEsol stresses of the perfect crystal, for its lattice, in the DFT code (1 atoms): 4 s on 16 vCPUs (AMD EPYC).", "PBEsol single point, with a search for lower electronic states, in the DFT code, 2 runs (108 to 109 atoms): 22 s each on one H200.", "RPBE stresses of the perfect crystal, for its lattice, in the DFT code (1 atoms): 5 s on 16 vCPUs (AMD EPYC).", "RPBE single point, with a search for lower electronic states, in the DFT code (109 atoms): 28 s on one H200.", "RPBE single point, with a search for lower electronic states, in the DFT code, 3 runs (108 to 225 atoms): 30 to 63 s each on one H100.", "r²SCAN relaxation, 9 runs (224 to 225 atoms): 299 to 562 s each on 16 vCPUs (AMD EPYC, AMD EPYC 9755, Intel Xeon).", "r²SCAN single point, with a search for lower electronic states, in the DFT code, 7 runs (224 to 225 atoms): 853 to 1,585 s each on 32 vCPUs (AMD EPYC, Intel Xeon).", "PBEsol single point, with a search for lower electronic states, in the DFT code, 2 runs (224 to 225 atoms): 644 to 943 s each on 32 vCPUs (AMD EPYC, Intel Xeon).", "RPBE single point, with a search for lower electronic states, in the DFT code, 2 runs (224 to 225 atoms): 646 to 825 s each on 32 vCPUs (AMD EPYC).", "r²SCAN relaxation (224 atoms): 20 s on one H200.", "r²SCAN relaxation, 4 runs (224 to 225 atoms): 220 to 476 s each on 32 vCPUs (AMD EPYC, Intel Xeon).", "r²SCAN single point, with a search for lower electronic states, in the DFT code, 2 runs (225 atoms): 98 to 105 s each on one H100.", "PBEsol single point, with a search for lower electronic states, in the DFT code, 2 runs (224 to 225 atoms): 59 to 62 s each on one H100."]}